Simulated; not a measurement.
{"series": "Diffusion of B along the Σ9 (114)[1-10] symmetric tilt boundary of metals", "what_changes": "the host", "about": "These values are gathered from the members' own records, and the series may have further members that aren't given here. A pair of members is compared in the methods that have both. The methods disagree on it if two put it in opposite orders, each by more than any stated margin, and it's otherwise too close to tell if one is within that margin. Signs are counted likewise. A percentage is null where the mean size is within the margin. Agreement between methods doesn't show that they're right.", "quantities": [{"quantity": "activation energy in the easiest direction, in eV", "methods_and_checks": ["r²SCAN forms and saddles in the DFT code, from a learned potential's search, with the other methods as single points on those structures, scaled to their own lattices. They're at 0 K, with one defect in a small periodic cell. Each activation energy counts from the lowest state in its own cell, so a boundary that binds the mover can have a higher one than the crystal and still carry more. H, B, C, N and O were made to travel only as interstitials. This sort missed its lab check, of activation energies in metals. Differences between guests in one metal were off by 0.41 eV, or 148% of their measured size. Differences between metals' self-diffusion were off by 0.50 eV, or 54% of their measured size. Most guests' measurements are of the triple product, which includes segregation, and were compared with the route's top over the guest in the perfect crystal. The median of three of our higher-energy boundaries stood for a polycrystal. Each was taken in its easiest direction, though a real polycrystal needs the harder ones too."], "members": [{"member": "Mo (bcc)", "r²SCAN": 1.91, "PBEsol": 1.93, "RPBE": 1.82}, {"member": "Rh (fcc)", "r²SCAN": 0.89, "PBEsol": 0.99, "RPBE": 0.87}, {"member": "W (bcc)", "r²SCAN": 2.18, "PBEsol": 2.15, "RPBE": 2.04}, {"member": "Ir (fcc)", "r²SCAN": 0.59, "PBEsol": 0.68, "RPBE": 0.57}], "agreement": {"margin": 0.05, "all methods": {"on_each_member's_sign": {"agree": 4, "disagree": 0}, "on_each_pair's_order": {"agree": 6, "disagree": 0}}, "PBEsol against r²SCAN": {"on_each_member's_sign": {"agree": 4, "disagree": 0}, "on_each_pair's_order": {"agree": 6, "disagree": 0}, "mean_difference": 0.045, "mean_absolute_difference_as_percent_of_the_mean_size": 4.3, "mean_absolute_difference_in_changes_between_members_as_percent_of_their_mean_size": 7.9}, "RPBE against r²SCAN": {"on_each_member's_sign": {"agree": 4, "disagree": 0}, "on_each_pair's_order": {"agree": 6, "disagree": 0}, "mean_difference": -0.0675, "mean_absolute_difference_as_percent_of_the_mean_size": 4.8, "mean_absolute_difference_in_changes_between_members_as_percent_of_their_mean_size": 7.4}}}, {"quantity": "segregation energy of the lowest state, in eV (negative where it's bound)", "methods_and_checks": ["r²SCAN forms and saddles in the DFT code, from a learned potential's search, with the other methods as single points on those structures, scaled to their own lattices. They're at 0 K, with one defect in a small periodic cell. Each activation energy counts from the lowest state in its own cell, so a boundary that binds the mover can have a higher one than the crystal and still carry more. H, B, C, N and O were made to travel only as interstitials. This sort missed its lab check, of activation energies in metals. Differences between guests in one metal were off by 0.41 eV, or 148% of their measured size. Differences between metals' self-diffusion were off by 0.50 eV, or 54% of their measured size. Most guests' measurements are of the triple product, which includes segregation, and were compared with the route's top over the guest in the perfect crystal. The median of three of our higher-energy boundaries stood for a polycrystal. Each was taken in its easiest direction, though a real polycrystal needs the harder ones too."], "members": [{"member": "Mo (bcc)", "r²SCAN": -3.45, "PBEsol": -3.47, "RPBE": -3.19}, {"member": "Rh (fcc)", "r²SCAN": -0.61, "PBEsol": -0.64, "RPBE": -0.52}, {"member": "W (bcc)", "r²SCAN": -4.22, "PBEsol": -4.15, "RPBE": -3.87}, {"member": "Ir (fcc)", "r²SCAN": -1.68, "PBEsol": -1.89, "RPBE": -1.55}], "agreement": {"margin": 0.05, "all methods": {"on_each_member's_sign": {"agree": 4, "disagree": 0}, "on_each_pair's_order": {"agree": 6, "disagree": 0}}, "PBEsol against r²SCAN": {"on_each_member's_sign": {"agree": 4, "disagree": 0}, "on_each_pair's_order": {"agree": 6, "disagree": 0}, "mean_difference": -0.0475, "mean_absolute_difference_as_percent_of_the_mean_size": 3.3, "mean_absolute_difference_in_changes_between_members_as_percent_of_their_mean_size": 6.7}, "RPBE against r²SCAN": {"on_each_member's_sign": {"agree": 4, "disagree": 0}, "on_each_pair's_order": {"agree": 6, "disagree": 0}, "mean_difference": 0.207, "mean_absolute_difference_as_percent_of_the_mean_size": 8.3, "mean_absolute_difference_in_changes_between_members_as_percent_of_their_mean_size": 7.2}}}, {"quantity": "activation energy in the easiest direction less the perfect crystal's, in eV", "methods_and_checks": ["r²SCAN forms and saddles in the DFT code, from a learned potential's search, with the other methods as single points on those structures, scaled to their own lattices. They're at 0 K, with one defect in a small periodic cell. Each activation energy counts from the lowest state in its own cell, so a boundary that binds the mover can have a higher one than the crystal and still carry more. H, B, C, N and O were made to travel only as interstitials. This sort missed its lab check, of activation energies in metals. Differences between guests in one metal were off by 0.41 eV, or 148% of their measured size. Differences between metals' self-diffusion were off by 0.50 eV, or 54% of their measured size. Most guests' measurements are of the triple product, which includes segregation, and were compared with the route's top over the guest in the perfect crystal. The median of three of our higher-energy boundaries stood for a polycrystal. Each was taken in its easiest direction, though a real polycrystal needs the harder ones too."], "members": [{"member": "Mo (bcc)", "r²SCAN": 0.63, "PBEsol": 0.69, "RPBE": 0.62}, {"member": "Rh (fcc)", "r²SCAN": -1.28, "PBEsol": -1.31, "RPBE": -1.17}, {"member": "W (bcc)", "r²SCAN": 0.48, "PBEsol": 0.55, "RPBE": 0.48}, {"member": "Ir (fcc)", "r²SCAN": -1.81, "PBEsol": -1.82, "RPBE": -1.69}], "agreement": {"margin": 0.05, "all methods": {"on_each_member's_sign": {"agree": 4, "disagree": 0}, "on_each_pair's_order": {"agree": 6, "disagree": 0}}, "PBEsol against r²SCAN": {"on_each_member's_sign": {"agree": 4, "disagree": 0}, "on_each_pair's_order": {"agree": 6, "disagree": 0}, "mean_difference": 0.0225, "mean_absolute_difference_as_percent_of_the_mean_size": 4.0, "mean_absolute_difference_in_changes_between_members_as_percent_of_their_mean_size": 4.1}, "RPBE against r²SCAN": {"on_each_member's_sign": {"agree": 4, "disagree": 0}, "on_each_pair's_order": {"agree": 6, "disagree": 0}, "mean_difference": 0.055, "mean_absolute_difference_as_percent_of_the_mean_size": 5.7, "mean_absolute_difference_in_changes_between_members_as_percent_of_their_mean_size": 5.5}}}, {"quantity": "activation energy of that mover's dilute flux in the easiest direction less the perfect crystal's, in eV (with the segregation energy counted)", "methods_and_checks": ["r²SCAN forms and saddles in the DFT code, from a learned potential's search, with the other methods as single points on those structures, scaled to their own lattices. They're at 0 K, with one defect in a small periodic cell. Each activation energy counts from the lowest state in its own cell, so a boundary that binds the mover can have a higher one than the crystal and still carry more. H, B, C, N and O were made to travel only as interstitials. This sort missed its lab check, of activation energies in metals. Differences between guests in one metal were off by 0.41 eV, or 148% of their measured size. Differences between metals' self-diffusion were off by 0.50 eV, or 54% of their measured size. Most guests' measurements are of the triple product, which includes segregation, and were compared with the route's top over the guest in the perfect crystal. The median of three of our higher-energy boundaries stood for a polycrystal. Each was taken in its easiest direction, though a real polycrystal needs the harder ones too."], "members": [{"member": "Mo (bcc)", "r²SCAN": -2.82, "PBEsol": -2.78, "RPBE": -2.57}, {"member": "Rh (fcc)", "r²SCAN": -1.89, "PBEsol": -1.96, "RPBE": -1.69}, {"member": "W (bcc)", "r²SCAN": -3.74, "PBEsol": -3.6, "RPBE": -3.4}, {"member": "Ir (fcc)", "r²SCAN": -3.49, "PBEsol": -3.71, "RPBE": -3.24}], "agreement": {"margin": 0.05, "all methods": {"on_each_member's_sign": {"agree": 4, "disagree": 0}, "on_each_pair's_order": {"agree": 5, "disagree": 1}}, "PBEsol against r²SCAN": {"on_each_member's_sign": {"agree": 4, "disagree": 0}, "on_each_pair's_order": {"agree": 5, "disagree": 1}, "mean_difference": -0.0275, "mean_absolute_difference_as_percent_of_the_mean_size": 3.9, "mean_absolute_difference_in_changes_between_members_as_percent_of_their_mean_size": 19.1}, "RPBE against r²SCAN": {"on_each_member's_sign": {"agree": 4, "disagree": 0}, "on_each_pair's_order": {"agree": 6, "disagree": 0}, "mean_difference": 0.26, "mean_absolute_difference_as_percent_of_the_mean_size": 8.7, "mean_absolute_difference_in_changes_between_members_as_percent_of_their_mean_size": 6.8}}}]}